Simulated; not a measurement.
{"material": "P-1 HfZrO₄(001) [baddeleyite (001)] on P-31m SrSb₂O₆(10-12)", "family": "junctions of semiconductors and insulators", "design": {"substrate": "SrSb2O6", "film": "HfZrO4", "fit": 1}, "method": "One abrupt interface between two stoichiometric slabs in vacuum, at 0 K, with the film strained to the substrate. Indices are on the axes of each space group's standard setting. Each crystal was relaxed beforehand in r²SCAN+rVV10 in VASP. The learned potential PET-MAD ranked its faces and endings, and with D3 chose the arrangement, and but for magnetic metals and some other magnets set the film's thinning and inner displacements and each slab's far face, which DFT holds as they are. r²SCAN+rVV10 in our DFT code (PAW, 480 eV, dipole correction) relaxed up to 6 Å on each side of the interface, and the same atoms of each slab alone, for up to three pairs of endings. The values are those of the pair with the highest work of separation less the cost of its two cuts, which is the potential's less what the bare slabs gain in DFT. Band edges are those of the unstrained bulk crystals in HSE06, plus any spin–orbit shift from r²SCAN in VASP, lined up by the atoms' potentials in each slab's middle, and followed to the interface along any field there.", "check_against_measurements": {"summary": "The valence offsets were compared with published measurements on 103 pairs, whatever face was measured, and the conduction offsets on 40, many of them derived from measured gaps. They were 0.91 and 0.93 eV off (root mean square). Half of the valence offsets were within 0.38 eV, but 19 missed by over 1 eV, and the worst by 3.9 eV. Sorted afterwards, those with a face that is said to be made neutral by a partly filled plane, or with a warning of a field, did no better than predicting no change, and those with a gap of over 6 eV were about 1.2 eV off. The work and the dipole are unchecked. About a fifth of the library was added after this comparison: most of its magnets, ordered alloys and semimetals, every crystal of over 24 atoms, and those with Pr, Nd or a noble gas.", "properties": {"valence offset": {"bar": "missed, with a mean error in a change of 0.92 eV, against a bar of 0.35 and 1.76 for predicting no change", "least_change_taken_as_resolved": "0.95 eV"}, "conduction offset": {"bar": "missed, with a mean error in a change of 0.70 eV, against a bar of 0.35 and 1.42 for predicting no change", "least_change_taken_as_resolved": "0.95 eV"}}}, "warnings": ["HfZrO₄ is a small ordered cell, which stands for a crystal whose mixed atoms are usually disordered. Its gap and band edges may differ from a random one's by a few tenths of an eV.", "Nothing tests how far the two crystals would react in time, or whether this interface could be grown. Other faces, endings or oxygen contents can give very different values."], "caution": "Some of these results are doubtful; see the notes after them.", "substrate": {"formula": "SrSb2O6", "space_group": "P-31m", "lattice_lengths_A": [5.286, 5.286, 5.347], "face": "(10-12)", "cells_in_the_ending": 1, "outer_planes_before_relaxing": "SbO, O at 0.5 Å, SrO₂ at 1.0 Å, SbO at 1.6 Å", "on_the_relaxed_bare_face": "each element's outermost atom lies at a depth of 0.0 Å for O, 0.7 Å for Sb and 1.1 Å for Sr", "hse06_gap_eV": 4.86, "r2scan_rvv10_gap_without_spin_orbit_coupling_eV": 3.7, "spin_orbit_coupling_included": true, "bare_ionisation_energy_eV": 8.8, "bare_electron_affinity_eV": 3.95}, "film": {"formula": "HfZrO4", "space_group": "P-1", "lattice_lengths_A": [5.118, 5.194, 5.295], "face": "(001)", "cells_in_the_ending": 1, "outer_planes_before_relaxing": "O, HfO at 0.8 Å, ZrO at 1.5 Å, O₂ at 2.5 Å (the cut goes through a plane of O₂, and leaves it partly filled, with O)", "on_the_relaxed_bare_face": "each element's outermost atom lies at a depth of 0.0 Å for O, 0.9 Å for Hf and 1.1 Å for Zr", "note": "The lattice lengths are the unstrained crystal's, and the bare levels the strained film's.", "hse06_gap_eV": 5.37, "r2scan_rvv10_gap_without_spin_orbit_coupling_eV": 4.29, "spin_orbit_coupling_included": true, "bare_ionisation_energy_eV": 8.31, "bare_electron_affinity_eV": 2.94}, "fit": "2 cells of HfZrO₄(001) on 1 of SrSb₂O₆(10-12), with [100] along [1-210], in 56.0 Å² and 168 atoms; the film is strained by +3.3% and +2.1% in the plane and −2.3% along its normal", "values": {"valence_offset_eV": 0.42, "conduction_offset_eV": 0.94, "work_of_separation_J_per_m2": 1.67, "shortest_distance_across_A": 1.97, "interface_dipole_eV": -0.07, "alignment": "staggered (type II), with the lower conduction edge in SrSb₂O₆ and the higher valence edge in HfZrO₄"}, "standard_errors": {"work_of_separation_J_per_m2": 0.02, "valence_offset_eV": 0.22, "conduction_offset_eV": 0.22, "interface_dipole_eV": 0.19, "shortest_distance_across_A": 0.03}, "definitions": {"valence_offset_eV": "The film's valence edge less the substrate's.", "conduction_offset_eV": "The film's conduction edge less the substrate's.", "work_of_separation_J_per_m2": "The energy to part the interface into two relaxed slabs, with the film still strained.", "shortest_distance_across_A": "The shortest distance between an atom of the substrate and one of the film.", "interface_dipole_eV": "How far joining raises the film's levels against the substrate's, from where a common vacuum level puts them.", "standard_errors": "Rough allowances for tied endings, a field in a slab, charge in r²SCAN's bands or a semimetal's gap on the k-mesh. They aren't statistical, and leave out the method's own error."}, "search": ["the learned potential PET-MAD, with D3's dispersion, relaxed 64 placings of 2 pairs of endings, and has a work of separation of 1.65 J/m² for this one", "SrSb₂O₆ ends, before relaxing and in one cell of its face, in SbO, O at 0.5 Å, SrO₂ at 1.0 Å, SbO at 1.6 Å", "HfZrO₄ ends, before relaxing and in one cell of its face, in O, HfO at 0.8 Å, ZrO at 1.5 Å, O₂ at 2.5 Å (the cut goes through a plane of O₂, and leaves it partly filled, with O)", "HfZrO₄'s indices are on its ordered cell's axes, and its (001) is the (001) face of its parent baddeleyite"], "other_endings": ["in the same DFT with HfZrO₄ ending in O, ZrO at 0.8 Å, HfO at 1.6 Å, O₂ at 2.5 Å (the cut goes through a plane of O₂, and leaves it partly filled, with O), which ranks 0.01 J/m² behind: valence offset +0.86 eV, conduction offset +1.38 eV, dipole +0.32 eV and work of separation 1.64 J/m², with a bare ionisation energy of 8.26 eV for HfZrO₄ and O–Sb nearest across (its joined cell's furthest atom, of O, moved 0.83 Å)", "another pair of endings ties with the first, in this ranking or in the potential's alone, so its values could have come first"], "bonding": "shortest distance across 1.97 Å (O–Sb, the film's atom first); contacts within 1.17 times their covalent radii and 0.7 Å of both atoms' shortest: O–Sb 3.6 per nm² at 1.97–2.07 Å, Hf–O 1.8 per nm² at 2.16 Å, Zr–O 3.6 per nm² at 2.17–2.23 Å, O–Sr 1.8 per nm² at 2.42 Å", "structure": {"cell_A": [[5.286, 0.0, 0.0], [0.0, 10.603, 0.0], [0.0, 0.0, 53.76]], "symbols": "O Sb O O Sr O O Sb O O Sb O O Sr O O Sb O O Sb O O Sr O O Sb O O Sb O O Sr O O Sb O O Sb O O Sr O O Sb O O Sb O O Sr O O Sb O O Sb O O Sr O O Sb O O Sb O O Sr O O Sb O O O Hf Zr O O O O Zr Hf O O O O Hf Zr O O O O Zr Hf O O O O Hf Zr O O O O Zr Hf O O O O Hf Zr O O O O Zr Hf O O O O Hf Zr O O O O Zr Hf O O O O Hf Zr O O O O Zr Hf O O O O Hf Zr O O O O Zr Hf O O O O Hf Zr O O O O Zr Hf O O", "substrate_atoms": 72, "positions_from_the_learned_potential_A": [[3.18, 9.72, 7.47], [2.91, 7.9, 8.13], [2.02, 6.42, 7.46], [1.01, 0.94, 8.27], [2.6, 4.29, 8.58], [4.48, 7.19, 8.8], [3.61, 1.9, 8.83], [2.61, 0.16, 9.1], [1.99, 8.86, 9.57], [0.6, 3.42, 9.73], [5.28, 1.49, 9.87], [4.27, 10.4, 10.16], [3.61, 4.82, 10.7], [5.27, 8.17, 10.82], [1.64, 0.8, 10.77], [1.0, 5.81, 11.23], [5.28, 4.1, 11.52], [4.62, 2.24, 11.63], [3.29, 7.29, 12.13], [2.63, 5.42, 12.32], [1.64, 3.71, 12.58], [1.0, 8.79, 12.99], [2.64, 1.44, 13.08], [4.29, 4.69, 13.17], [3.64, 9.76, 13.56], [2.64, 8.06, 13.85], [1.99, 6.18, 14.04], [0.65, 0.65, 14.43], [0.0, 9.38, 14.62], [4.29, 7.67, 14.91], [3.64, 2.14, 15.3], [-0.0, 5.39, 15.39], [1.65, 8.65, 15.47], [1.0, 3.11, 15.87], [5.29, 1.41, 16.16], [4.64, 10.14, 16.34], [3.29, 4.6, 16.74], [2.64, 2.73, 16.93], [1.65, 1.02, 17.22], [1.0, 6.09, 17.61], [2.64, 9.35, 17.7], [4.29, 2.0, 17.78], [3.64, 7.07, 18.18], [2.64, 5.36, 18.47], [1.99, 3.49, 18.65], [0.65, 8.56, 19.05], [0.0, 6.68, 19.24], [4.29, 4.98, 19.52], [3.64, 10.05, 19.92], [-0.0, 2.7, 20.01], [1.66, 5.99, 20.11], [0.97, 0.41, 20.48], [5.28, 9.3, 20.78], [4.61, 7.45, 20.96], [3.23, 1.95, 21.28], [2.64, 0.06, 21.51], [1.64, 8.96, 21.86], [0.99, 3.53, 22.16], [2.68, 6.73, 22.47], [4.26, 9.9, 22.4], [3.6, 4.45, 22.76], [2.61, 2.73, 23.02], [1.99, 0.84, 23.21], [0.52, 6.01, 23.65], [5.25, 4.04, 23.79], [4.29, 2.28, 23.91], [3.44, 7.05, 25.26], [0.09, 0.16, 24.48], [1.56, 3.19, 24.66], [0.77, 8.48, 25.48], [0.05, 6.68, 25.46], [4.6, 4.64, 25.53], [4.97, 8.31, 46.3], [2.1, 5.75, 45.95], [3.7, 7.05, 45.41], [0.88, 4.35, 45.22], [2.4, 8.38, 44.75], [4.54, 5.46, 44.34], [4.75, 7.95, 43.75], [1.51, 4.98, 43.22], [3.22, 9.11, 42.88], [0.28, 6.47, 42.52], [2.01, 7.6, 42.21], [3.96, 5.38, 41.59], [4.36, 8.08, 41.26], [1.0, 5.86, 40.58], [2.78, 6.93, 40.35], [5.09, 4.29, 39.92], [1.6, 8.51, 39.7], [3.48, 5.42, 38.96], [3.93, 7.98, 38.76], [0.53, 4.9, 38.02], [2.32, 9.12, 37.79], [4.63, 6.48, 37.36], [1.12, 7.55, 37.14], [3.04, 5.35, 36.4], [3.48, 8.05, 36.21], [0.11, 5.85, 35.47], [1.89, 6.92, 35.25], [4.2, 4.28, 34.82], [0.71, 8.5, 34.6], [2.58, 5.41, 33.85], [3.04, 7.97, 33.66], [4.92, 4.88, 32.91], [1.43, 9.11, 32.69], [3.74, 6.47, 32.26], [0.23, 7.54, 32.03], [2.15, 5.32, 31.35], [2.59, 8.0, 31.05], [4.49, 5.85, 30.37], [0.94, 6.94, 30.1], [3.24, 4.29, 29.74], [5.22, 8.63, 29.55], [1.76, 5.5, 28.85], [2.26, 8.08, 28.39], [3.99, 4.88, 27.9], [0.67, 9.23, 27.52], [2.95, 6.49, 27.28], [4.93, 7.28, 27.39], [1.43, 5.56, 26.32], [4.97, 3.0, 46.3], [2.1, 0.45, 45.95], [3.7, 1.75, 45.41], [0.88, 9.65, 45.22], [2.4, 3.08, 44.75], [4.54, 0.16, 44.34], [4.75, 2.65, 43.75], [1.51, 10.28, 43.22], [3.22, 3.81, 42.88], [0.28, 1.17, 42.52], [2.01, 2.29, 42.21], [3.96, 0.08, 41.59], [4.36, 2.78, 41.26], [1.0, 0.56, 40.58], [2.78, 1.63, 40.35], [5.09, 9.59, 39.92], [1.6, 3.21, 39.7], [3.48, 0.12, 38.96], [3.93, 2.68, 38.76], [0.53, 10.2, 38.02], [2.32, 3.82, 37.79], [4.63, 1.18, 37.36], [1.12, 2.25, 37.14], [3.04, 0.05, 36.4], [3.48, 2.75, 36.21], [0.11, 0.55, 35.47], [1.89, 1.62, 35.25], [4.2, 9.58, 34.82], [0.71, 3.2, 34.6], [2.58, 0.11, 33.85], [3.04, 2.67, 33.66], [4.92, 10.19, 32.91], [1.43, 3.81, 32.69], [3.74, 1.17, 32.26], [0.23, 2.24, 32.03], [2.2, 10.6, 31.35], [2.55, 2.72, 31.04], [4.49, 0.58, 30.36], [0.94, 1.66, 30.09], [3.37, 9.53, 29.76], [5.01, 3.13, 29.37], [1.81, 0.14, 28.87], [2.03, 2.73, 28.33], [4.18, 10.19, 27.77], [0.3, 3.78, 27.33], [2.96, 1.17, 27.35], [4.61, 2.16, 26.74], [1.66, 0.16, 26.31]], "relaxed_positions_A": [[3.18, 9.72, 7.47], [2.91, 7.9, 8.13], [2.02, 6.42, 7.46], [1.01, 0.94, 8.27], [2.6, 4.29, 8.58], [4.48, 7.19, 8.8], [3.61, 1.9, 8.83], [2.61, 0.16, 9.1], [1.99, 8.86, 9.57], [0.6, 3.42, 9.73], [5.28, 1.49, 9.87], [4.27, 10.4, 10.16], [3.61, 4.82, 10.7], [5.27, 8.17, 10.82], [1.64, 0.8, 10.77], [1.0, 5.81, 11.23], [5.28, 4.1, 11.52], [4.62, 2.24, 11.63], [3.29, 7.29, 12.13], [2.63, 5.42, 12.32], [1.64, 3.71, 12.58], [1.0, 8.79, 12.99], [2.64, 1.44, 13.08], [4.29, 4.69, 13.17], [3.64, 9.76, 13.56], [2.64, 8.06, 13.85], [1.99, 6.18, 14.04], [0.65, 0.65, 14.43], [0.0, 9.38, 14.62], [4.29, 7.67, 14.91], [3.64, 2.14, 15.3], [0.0, 5.39, 15.39], [1.65, 8.65, 15.47], [1.0, 3.11, 15.87], [5.29, 1.41, 16.16], [4.64, 10.14, 16.34], [3.29, 4.6, 16.74], [2.64, 2.73, 16.93], [1.65, 1.02, 17.22], [1.0, 6.09, 17.61], [2.64, 9.35, 17.7], [4.29, 2.0, 17.78], [3.64, 7.07, 18.18], [2.64, 5.36, 18.47], [1.99, 3.49, 18.65], [0.65, 8.56, 19.05], [0.0, 6.68, 19.24], [4.29, 4.98, 19.52], [3.64, 10.05, 19.92], [0.0, 2.7, 20.01], [1.66, 5.98, 20.1], [0.97, 0.41, 20.47], [5.28, 9.31, 20.77], [4.61, 7.45, 20.96], [3.22, 1.95, 21.27], [2.63, 0.06, 21.51], [1.63, 8.96, 21.86], [0.99, 3.53, 22.16], [2.68, 6.74, 22.49], [4.26, 9.9, 22.39], [3.6, 4.44, 22.76], [2.61, 2.73, 23.01], [1.99, 0.84, 23.2], [0.52, 6.0, 23.64], [5.25, 4.04, 23.78], [4.29, 2.29, 23.9], [3.45, 7.04, 25.24], [0.08, 0.17, 24.49], [1.56, 3.18, 24.65], [0.79, 8.47, 25.49], [0.05, 6.66, 25.46], [4.61, 4.63, 25.52], [4.97, 8.3, 46.3], [2.1, 5.74, 45.94], [3.7, 7.04, 45.4], [0.88, 4.34, 45.21], [2.4, 8.37, 44.74], [4.54, 5.45, 44.33], [4.75, 7.94, 43.74], [1.51, 4.97, 43.21], [3.23, 9.1, 42.87], [0.28, 6.46, 42.51], [2.01, 7.58, 42.2], [3.96, 5.37, 41.59], [4.36, 8.07, 41.26], [1.0, 5.85, 40.57], [2.78, 6.92, 40.34], [5.09, 4.28, 39.92], [1.6, 8.5, 39.69], [3.48, 5.41, 38.95], [3.93, 7.97, 38.75], [0.53, 4.88, 38.01], [2.32, 9.11, 37.79], [4.63, 6.47, 37.36], [1.12, 7.54, 37.13], [3.04, 5.34, 36.4], [3.48, 8.04, 36.2], [0.11, 5.84, 35.47], [1.89, 6.91, 35.24], [4.2, 4.26, 34.81], [0.71, 8.49, 34.59], [2.59, 5.4, 33.85], [3.04, 7.96, 33.65], [4.93, 4.87, 32.91], [1.43, 9.1, 32.68], [3.74, 6.46, 32.25], [0.23, 7.53, 32.03], [2.15, 5.31, 31.34], [2.6, 7.99, 31.04], [4.49, 5.84, 30.36], [0.93, 6.92, 30.1], [3.24, 4.28, 29.73], [5.22, 8.62, 29.55], [1.76, 5.5, 28.84], [2.26, 8.08, 28.38], [3.99, 4.87, 27.89], [0.67, 9.22, 27.52], [2.96, 6.49, 27.28], [4.92, 7.28, 27.38], [1.44, 5.56, 26.32], [4.97, 2.99, 46.3], [2.1, 0.44, 45.94], [3.7, 1.74, 45.4], [0.88, 9.64, 45.21], [2.4, 3.07, 44.74], [4.54, 0.15, 44.33], [4.75, 2.64, 43.74], [1.51, 10.27, 43.21], [3.23, 3.8, 42.87], [0.28, 1.16, 42.51], [2.01, 2.28, 42.2], [3.96, 0.07, 41.59], [4.36, 2.77, 41.26], [1.0, 0.55, 40.57], [2.78, 1.62, 40.34], [5.09, 9.58, 39.92], [1.6, 3.2, 39.69], [3.48, 0.11, 38.95], [3.93, 2.67, 38.75], [0.53, 10.19, 38.01], [2.32, 3.81, 37.79], [4.63, 1.17, 37.36], [1.12, 2.24, 37.13], [3.04, 0.04, 36.4], [3.48, 2.74, 36.2], [0.11, 0.54, 35.47], [1.89, 1.6, 35.24], [4.2, 9.57, 34.81], [0.71, 3.19, 34.59], [2.59, 0.1, 33.85], [3.04, 2.66, 33.65], [4.93, 10.18, 32.91], [1.43, 3.8, 32.68], [3.74, 1.16, 32.25], [0.23, 2.22, 32.03], [2.2, 10.58, 31.33], [2.55, 2.7, 31.03], [4.49, 0.57, 30.34], [0.93, 1.65, 30.09], [3.37, 9.52, 29.76], [5.01, 3.13, 29.37], [1.81, 0.14, 28.85], [2.03, 2.73, 28.33], [4.18, 10.18, 27.75], [0.3, 3.77, 27.33], [2.95, 1.16, 27.36], [4.62, 2.15, 26.74], [1.68, 0.16, 26.3]], "largest_force_eV_per_A": 0.074}, "notes_on_the_results": {"warnings": ["In the slab of HfZrO₄, the elements' potentials have shifted from the bulk's by amounts that differ by 0.27 eV, and their mean places its edges.", "HfZrO₄'s bare levels, and so the dipole, are those of its partly filled plane, and may be far from a real surface's. So may the line-up, where the crystals hardly bond."]}, "run_times": ["structure search with the learned potential PET-MAD and D3 (168 atoms): 529 s on 16 vCPUs (AMD EPYC).", "r²SCAN+rVV10 potentials and edges of a bulk crystal in our DFT code, 2 runs (9 to 12 atoms): 5 to 6 s each on 16 vCPUs (AMD EPYC).", "HSE06 band edges of a bulk crystal in our DFT code, 2 runs (9 to 12 atoms): 9 s each on 16 vCPUs (AMD EPYC).", "r²SCAN+rVV10 relaxation of a slab in our DFT code, 5 runs (72 to 168 atoms): 85 to 919 s each on 16 vCPUs (Intel Xeon).", "r²SCAN+rVV10 single point of a slab in our DFT code, 5 runs (72 to 168 atoms): 59 to 293 s each on 16 vCPUs (Intel Xeon)."]}